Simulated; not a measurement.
{"material": "Fd-3m LaPt₂(111) on P6₃/mmc BaNiO₃(10-10)", "family": "metals on semiconductors and insulators", "design": {"substrate": "BaNiO3", "film": "LaPt2", "fit": 1}, "method": "One abrupt interface between two stoichiometric slabs in vacuum, at 0 K, with the film strained to the substrate. Indices are on the axes of each space group's standard setting. Each crystal was relaxed beforehand in r²SCAN+rVV10 in VASP. The learned potential PET-MAD ranked its faces and endings, and with D3 chose the arrangement, and but for magnetic metals and some other magnets set the film's thinning and inner displacements and each slab's far face, which DFT holds as they are. r²SCAN+rVV10 in our DFT code (PAW, 480 eV, dipole correction) relaxed up to 6 Å on each side of the interface, and the same atoms of each slab alone, for up to three pairs of endings. The values are those of the pair with the highest work of separation less the cost of its two cuts, which is the potential's less what the bare slabs gain in DFT. Band edges are those of the unstrained bulk crystals in HSE06, plus any spin–orbit shift from r²SCAN in VASP, lined up by the atoms' potentials in each slab's middle, and followed to the interface along any field there.", "check_against_measurements": {"summary": "The barriers were compared with published measurements on 249 pairs, whatever face was measured and with a pair's two barriers related by its measured gap, and were 0.45 eV off for electrons and 0.53 for holes (root mean square), with the largest misses on wide gaps. Their differences between two substrates under one metal beat predicting none, though for electrons only narrowly without the gaps of over 5 eV, but those between two metals on one substrate didn't: they were 0.44 eV off against 0.38, though 70% of those measured at 0.2 eV or more had the right sign. The works were compared with those of 62 pairs, mostly from liquid drops on ceramics or glass and then raised by 28% (the median by which the solid metals' calculated surface energies exceed their liquids' measured surface tensions), and were 0.76 J/m² too high on average, most of all on nitrides, SiC and diamond, and their differences were worse than predicting none (1.04 against 0.54 J/m²). The dipole is unchecked. Where two metals' barriers were calculated to differ by 0.65 eV or more, the measured difference was typically a third of that, so a ranking of metals is the calculation's, and may not hold in real contacts. The 25 electron barriers that were calculated at 0.6 eV or less, with 1.5 eV or more for holes, were 0.5 eV too low on average. About a fifth of the library was added after this comparison: most of its magnets, ordered alloys and semimetals, every crystal of over 24 atoms, and those with Pr, Nd or a noble gas. Eleven electron barriers with those metals, seven of them Cr's, were then 0.77 eV off, or 0.43 without Cr on BN, which was 2.2 eV too low. Three more were stopped unfinished.", "properties": {"electron barrier": {"bar": "missed, with an error in a change of substrate of 0.63 eV, against a bar of 0.40 and 1.31 for predicting no change", "least_change_taken_as_resolved": "0.65 eV"}, "hole barrier": {"bar": "missed, with an error in a change of substrate of 0.80 eV, against a bar of 0.40 and 1.71 for predicting no change", "least_change_taken_as_resolved": "0.8 eV"}}, "failed": {"a barrier's change between two metals on one substrate": "an error of 0.44 eV, against a bar of 0.40 and 0.38 for predicting no change", "work of separation": "an error in a change of 1.04 J/m², against a bar of 0.45 and 0.54 for predicting no change"}}, "known_limit": "Against measurements of liquid metals on crystals with a gap, this method's works of separation did worse than predicting no change. They are those of ideal, clean faces, and can be many times the measured ones, above all on diamond, SiC and nitrides.", "warnings": ["Nothing tests how far the two crystals would react in time, or whether this interface could be grown. Other faces, endings or oxygen contents can give very different values."], "caution": "Some of these results are doubtful; see the notes after them.", "substrate": {"formula": "BaNiO3", "space_group": "P6_3/mmc", "lattice_lengths_A": [5.616, 5.616, 4.764], "face": "(10-10)", "cells_in_the_ending": 1, "outer_planes_before_relaxing": "BaO, O₂ at 0.9 Å, Ni₂ at 1.6 Å, O₂ at 2.3 Å", "on_the_relaxed_bare_face": "each element's outermost atom lies at a depth of 0.0 Å for O, 0.0 Å for Ba and 1.4 Å for Ni", "hse06_gap_eV": 3.2, "r2scan_rvv10_gap_without_spin_orbit_coupling_eV": 1.62, "spin_orbit_coupling_included": true, "bare_ionisation_energy_eV": 5.3, "bare_electron_affinity_eV": 2.1}, "film": {"formula": "LaPt2", "space_group": "Fd-3m", "lattice_lengths_A": [7.801, 7.801, 7.801], "face": "(111)", "cells_in_the_ending": 1, "outer_planes_before_relaxing": "La, Pt at 0.6 Å, La at 1.1 Å, Pt₃ at 2.8 Å", "on_the_relaxed_bare_face": "each element's outermost atom lies at a depth of 0.0 Å for La and 0.5 Å for Pt", "note": "The lattice lengths are the unstrained crystal's, and the bare levels the strained film's.", "bare_work_function_eV": 3.41}, "fit": "2 cells of LaPt₂(111) on 2 of BaNiO₃(10-10), with [10-1] along [1-210], in 53.5 Å² and 136 atoms; the film is strained by +1.8% and −0.3% in the plane and −0.5% along its normal", "values": {"electron_barrier_eV": 0.73, "hole_barrier_eV": 2.46, "work_of_separation_J_per_m2": 3.53, "shortest_distance_across_A": 2.2, "interface_dipole_eV": 0.58}, "standard_errors": {}, "definitions": {"electron_barrier_eV": "The substrate's conduction edge less the Fermi level.", "hole_barrier_eV": "The Fermi level less the substrate's valence edge.", "work_of_separation_J_per_m2": "The energy to part the interface into two relaxed slabs, with the film still strained.", "shortest_distance_across_A": "The shortest distance between an atom of the substrate and one of the film.", "interface_dipole_eV": "How far joining raises the film's levels against the substrate's, from where a common vacuum level puts them."}, "search": ["the learned potential PET-MAD, with D3's dispersion, relaxed 30 placings of 3 pairs of endings, and has a work of separation of 3.66 J/m² for this one", "BaNiO₃ ends, before relaxing and in one cell of its face, in BaO, O₂ at 0.9 Å, Ni₂ at 1.6 Å, O₂ at 2.3 Å", "LaPt₂ ends, before relaxing and in one cell of its face, in La, Pt at 0.6 Å, La at 1.1 Å, Pt₃ at 2.8 Å"], "other_endings": ["in the same DFT with LaPt₂ ending in La, Pt₃ at 1.7 Å, which ranks 0.65 J/m² behind: electron barrier 0.68 eV, hole barrier 2.52 eV, dipole −0.42 eV and work of separation 2.81 J/m², with a bare work function of 2.36 eV for LaPt₂ and Pt–O nearest across (its joined cell's furthest atom, of La, moved 2.11 Å; less sure, for a rearranged joined cell and the start of a reaction or of mixing)", "in the same DFT with LaPt₂ ending in Pt, La at 0.6 Å, Pt₃ at 2.3 Å, which ranks 1.45 J/m² behind: electron barrier 0.59 eV, hole barrier 2.61 eV, dipole +1.18 eV and work of separation 2.02 J/m², with a bare work function of 3.87 eV for LaPt₂ and Pt–O nearest across (its joined cell's furthest atom, of La, moved 0.84 Å)"], "bonding": "shortest distance across 2.20 Å (La–O, the film's atom first); contacts within 1.17 times their covalent radii and 0.7 Å of both atoms' shortest: La–O 18.7 per nm² at 2.20–2.56 Å", "structure": {"cell_A": [[0.0, 5.616, 0.0], [-9.527, 0.0, 0.0], [0.0, 0.0, 50.4]], "symbols": "Ba O O O Ni Ni O O O Ba Ba O O O Ni Ni O O O Ba Ba O O O Ni Ni O O O Ba Ba O O O Ni Ni O O O Ba Ba O O O Ni Ni O O O Ba Ba O O O Ni Ni O O O Ba Ba O O O Ni Ni O O O Ba Ba O O O Ni Ni O O O Ba Ba O O O Ni Ni O O O Ba Ba O O O Ni Ni O O O Ba Pt Pt Pt La Pt La Pt Pt Pt La Pt La Pt Pt Pt La Pt La Pt Pt Pt La Pt La Pt Pt Pt La Pt La Pt Pt Pt La Pt La", "substrate_atoms": 100, "positions_from_the_learned_potential_A": [[-1.19, 2.81, 6.77], [-1.19, 0.0, 6.76], [-3.57, 4.34, 7.49], [-3.57, 1.27, 7.49], [-2.39, 0.0, 8.17], [-4.75, 0.0, 8.17], [-1.19, 1.26, 8.9], [-1.19, 4.36, 8.9], [-3.57, 0.0, 9.64], [-3.58, 2.81, 9.88], [-1.19, 5.62, 11.48], [-1.19, 2.81, 11.66], [-3.57, 1.56, 12.38], [-3.57, 4.06, 12.38], [-2.38, 2.81, 13.1], [-4.76, 2.81, 13.1], [-1.19, 4.06, 13.82], [-1.19, 1.56, 13.82], [-3.57, 2.81, 14.54], [-3.57, 0.0, 14.72], [-1.19, 2.81, 16.34], [-1.19, 5.62, 16.52], [-3.57, 4.37, 17.24], [-3.57, 1.25, 17.24], [-2.38, 5.62, 17.96], [-4.76, 5.62, 17.96], [-1.19, 1.25, 18.68], [-1.19, 4.37, 18.68], [-3.57, 5.62, 19.4], [-3.57, 2.81, 19.58], [-1.19, 5.62, 21.2], [-1.19, 2.81, 21.38], [-3.57, 1.56, 22.1], [-3.57, 4.06, 22.1], [-2.38, 2.81, 22.82], [-4.76, 2.81, 22.82], [-1.19, 4.06, 23.55], [-1.19, 1.56, 23.55], [-3.57, 2.81, 24.27], [-3.56, 0.0, 24.45], [-1.18, 2.82, 25.96], [-1.15, 0.01, 26.15], [-3.52, 4.37, 27.1], [-3.54, 1.24, 27.08], [-2.33, 0.01, 27.72], [-4.72, 5.6, 27.72], [-1.15, 1.29, 28.58], [-1.14, 4.39, 28.62], [-3.5, 5.03, 30.97], [-3.56, 2.83, 29.16], [-5.96, 2.81, 6.77], [-5.95, 0.0, 6.76], [-8.33, 4.34, 7.49], [-8.33, 1.27, 7.49], [-7.15, 0.0, 8.17], [-9.52, 0.0, 8.17], [-5.95, 1.26, 8.9], [-5.95, 4.36, 8.9], [-8.33, 0.0, 9.64], [-8.34, 2.81, 9.88], [-5.95, 5.62, 11.48], [-5.95, 2.81, 11.66], [-8.34, 1.56, 12.38], [-8.34, 4.06, 12.38], [-7.15, 2.81, 13.1], [0.0, 2.81, 13.1], [-5.95, 4.06, 13.82], [-5.95, 1.56, 13.82], [-8.34, 2.81, 14.54], [-8.34, 0.0, 14.72], [-5.95, 2.81, 16.34], [-5.95, 5.62, 16.52], [-8.34, 4.37, 17.24], [-8.34, 1.25, 17.24], [-7.15, 5.62, 17.96], [0.0, 5.62, 17.96], [-5.95, 1.25, 18.68], [-5.95, 4.37, 18.68], [-8.34, 5.62, 19.4], [-8.34, 2.81, 19.58], [-5.95, 5.62, 21.2], [-5.95, 2.81, 21.38], [-8.34, 1.56, 22.1], [-8.34, 4.06, 22.1], [-7.15, 2.81, 22.82], [0.0, 2.81, 22.82], [-5.95, 4.06, 23.55], [-5.95, 1.56, 23.55], [-8.34, 2.81, 24.27], [-8.33, 5.61, 24.45], [-5.94, 2.8, 25.96], [-5.91, 5.6, 26.15], [-8.31, 4.37, 27.08], [-8.28, 1.24, 27.09], [-7.1, 5.59, 27.71], [-9.49, 0.01, 27.71], [-5.91, 1.22, 28.62], [-5.91, 4.32, 28.58], [-8.26, 0.59, 30.97], [-8.32, 2.77, 29.16], [-4.42, 0.04, 43.64], [-4.42, 2.79, 43.64], [-2.0, 4.22, 43.63], [-2.02, 1.42, 42.63], [-3.64, 4.22, 41.48], [-5.22, 1.41, 41.0], [-2.84, 2.81, 39.3], [-2.85, 0.01, 39.3], [-5.23, 4.21, 39.29], [-5.22, 1.41, 37.61], [-2.07, 1.37, 37.1], [-3.67, 4.22, 36.49], [-1.27, 5.59, 34.83], [-1.27, 2.78, 34.96], [-3.66, 1.35, 34.89], [-3.51, 4.15, 33.02], [-5.25, 1.83, 32.58], [-1.17, 0.03, 30.61], [-9.18, 2.85, 43.64], [-9.18, 5.6, 43.64], [-6.76, 1.41, 43.63], [-6.79, 4.22, 42.63], [-8.4, 1.41, 41.48], [-0.46, 4.22, 41.0], [-7.61, 0.01, 39.3], [-7.62, 2.81, 39.3], [-0.47, 1.4, 39.29], [-0.46, 4.22, 37.61], [-6.83, 4.25, 37.1], [-8.43, 1.4, 36.49], [-6.04, 2.83, 34.96], [-6.03, 0.02, 34.82], [-8.43, 4.26, 34.88], [-8.28, 1.46, 33.02], [-0.49, 3.78, 32.58], [-5.94, 5.57, 30.61]], "relaxed_positions_A": [[-1.19, 2.81, 6.77], [-1.19, 0.0, 6.76], [-3.57, 4.34, 7.49], [-3.57, 1.27, 7.49], [-2.39, 0.0, 8.17], [-4.75, 0.0, 8.17], [-1.19, 1.26, 8.9], [-1.19, 4.36, 8.9], [-3.57, 0.0, 9.64], [-3.58, 2.81, 9.88], [-1.19, 5.62, 11.48], [-1.19, 2.81, 11.66], [-3.57, 1.56, 12.38], [-3.57, 4.06, 12.38], [-2.38, 2.81, 13.1], [-4.76, 2.81, 13.1], [-1.19, 4.06, 13.82], [-1.19, 1.56, 13.82], [-3.57, 2.81, 14.54], [-3.57, 0.0, 14.72], [-1.19, 2.81, 16.34], [-1.19, 5.62, 16.52], [-3.57, 4.37, 17.24], [-3.57, 1.25, 17.24], [-2.38, 5.62, 17.96], [-4.76, 5.62, 17.96], [-1.19, 1.25, 18.68], [-1.19, 4.37, 18.68], [-3.57, 5.62, 19.4], [-3.57, 2.81, 19.58], [-1.19, 5.62, 21.2], [-1.19, 2.81, 21.38], [-3.57, 1.56, 22.1], [-3.57, 4.06, 22.1], [-2.38, 2.81, 22.82], [-4.76, 2.81, 22.82], [-1.19, 4.06, 23.55], [-1.19, 1.56, 23.55], [-3.57, 2.81, 24.27], [-3.57, 0.0, 24.48], [-1.19, 2.81, 25.98], [-1.17, 0.0, 26.11], [-3.54, 4.38, 27.07], [-3.57, 1.25, 27.06], [-2.37, 0.02, 27.71], [-4.74, 5.61, 27.71], [-1.16, 1.28, 28.53], [-1.18, 4.38, 28.58], [-3.52, 4.94, 30.99], [-3.58, 2.84, 29.12], [-5.96, 2.81, 6.77], [-5.95, 0.0, 6.76], [-8.33, 4.34, 7.49], [-8.33, 1.27, 7.49], [-7.15, 0.0, 8.17], [-9.52, 0.0, 8.17], [-5.95, 1.26, 8.9], [-5.95, 4.36, 8.9], [-8.33, 0.0, 9.64], [-8.34, 2.81, 9.88], [-5.95, 5.62, 11.48], [-5.95, 2.81, 11.66], [-8.34, 1.56, 12.38], [-8.34, 4.06, 12.38], [-7.15, 2.81, 13.1], [0.0, 2.81, 13.1], [-5.95, 4.06, 13.82], [-5.95, 1.56, 13.82], [-8.34, 2.81, 14.54], [-8.34, 0.0, 14.72], [-5.95, 2.81, 16.34], [-5.95, 5.62, 16.52], [-8.34, 4.37, 17.24], [-8.34, 1.25, 17.24], [-7.15, 5.62, 17.96], [0.0, 5.62, 17.96], [-5.95, 1.25, 18.68], [-5.95, 4.37, 18.68], [-8.34, 5.62, 19.4], [-8.34, 2.81, 19.58], [-5.95, 5.62, 21.2], [-5.95, 2.81, 21.38], [-8.34, 1.56, 22.1], [-8.34, 4.06, 22.1], [-7.15, 2.81, 22.82], [0.0, 2.81, 22.82], [-5.95, 4.06, 23.55], [-5.95, 1.56, 23.55], [-8.34, 2.81, 24.27], [-8.33, 5.61, 24.48], [-5.95, 2.8, 25.98], [-5.93, 5.61, 26.11], [-8.33, 4.37, 27.06], [-8.31, 1.23, 27.07], [-7.14, 5.6, 27.71], [-9.5, 0.0, 27.71], [-5.94, 1.23, 28.58], [-5.93, 4.33, 28.53], [-8.29, 0.68, 30.99], [-8.35, 2.77, 29.12], [-4.38, 0.04, 43.62], [-4.38, 2.78, 43.63], [-1.96, 4.22, 43.62], [-1.99, 1.41, 42.62], [-3.6, 4.21, 41.47], [-5.19, 1.41, 40.99], [-2.81, 2.81, 39.29], [-2.82, 0.0, 39.29], [-5.2, 4.2, 39.28], [-5.19, 1.4, 37.6], [-2.03, 1.38, 37.1], [-3.61, 4.21, 36.48], [-1.22, 5.59, 34.86], [-1.23, 2.78, 34.96], [-3.62, 1.34, 34.9], [-3.53, 4.16, 33.05], [-5.23, 1.69, 32.66], [-1.21, 0.04, 30.57], [-9.15, 2.85, 43.62], [-9.15, 5.59, 43.63], [-6.73, 1.41, 43.62], [-6.75, 4.22, 42.62], [-8.36, 1.4, 41.47], [-0.42, 4.21, 40.99], [-7.57, -0.0, 39.29], [-7.58, 2.81, 39.29], [-0.43, 1.39, 39.28], [-0.42, 4.21, 37.6], [-6.79, 4.24, 37.1], [-8.37, 1.4, 36.48], [-5.99, 2.84, 34.96], [-5.99, 0.02, 34.86], [-8.38, 4.27, 34.9], [-8.29, 1.46, 33.05], [-0.47, 3.92, 32.66], [-5.97, 5.57, 30.57]], "largest_force_eV_per_A": 0.061}, "notes_on_the_results": {"warnings": ["The joined cell has rearranged, moving an atom of O in BaNiO₃ by 2.0 Å and an atom of La in LaPt₂ by 2.1 Å, and another search could end elsewhere.", "The crystals have begun to react or mix, and the values include that. These atoms have lost at least half of their shortest bonds to their own crystal, and are bonded to the other: 2 O of BaNiO₃ (from Ni to La) and 2 La of LaPt₂ (from Pt to O)."]}, "run_times": ["structure search with the learned potential PET-MAD and D3 (136 atoms): 407 s on 16 vCPUs (AMD EPYC).", "r²SCAN+rVV10 potentials and edges of a bulk crystal in our DFT code (10 atoms): 5 s on 16 vCPUs (AMD EPYC).", "HSE06 band edges of a bulk crystal in our DFT code (10 atoms): 9 s on 16 vCPUs (AMD EPYC).", "r²SCAN+rVV10 relaxation of a slab in our DFT code, 4 runs (36 to 136 atoms): 74 to 1,079 s each on 16 vCPUs (AMD EPYC).", "r²SCAN+rVV10 single point of a slab in our DFT code, 4 runs (36 to 136 atoms): 36 to 490 s each on 16 vCPUs (AMD EPYC, Intel Xeon).", "r²SCAN+rVV10 relaxation of a slab in our DFT code, 3 runs (36 to 136 atoms): 250 to 2,820 s each on 16 vCPUs (AMD EPYC).", "r²SCAN+rVV10 single point of a slab in our DFT code, 3 runs (36 to 136 atoms): 145 to 3,242 s each on 16 vCPUs (AMD EPYC)."]}